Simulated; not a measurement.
{"formula": "Y(NH3)Br3", "space_group": "P-1", "property": "Bader charges", "method": {"name": "r²SCAN+rVV10, with Bader's analysis of the density", "program": "our DFT code", "known_error": "In our tests on over 100 crystals, our DFT code's and VASP's mean charges of an element differed by 0.01 e in the median, and by about 0.3 e at most, in perchlorates, where our DFT code's match a calculation with all the electrons."}, "notes": ["A Bader charge is not an oxidation state: in a salt it's usually smaller, and in an alloy it also counts how the atoms share the space.", "Our own script averages the atoms' charges, and gives any maximum of the density on a bond between two like atoms of a non-metal or metalloid to those atoms.", "The remaining notes are on the crystal's structure and ground state.", "The gap in r²SCAN+rVV10 is typically 20 to 30% too narrow, by our tests."], "structure": {"cell": {"a": 7.545, "b": 9.788, "c": 9.778, "alpha": 73.03, "beta": 78.57, "gamma": 77.18}, "sites": [["Y", "2i", 0.0765, 0.2, 0.4446], ["Y", "2i", 0.4034, 0.305, 0.0484], ["N", "2i", 0.2841, 0.2875, 0.5434], ["N", "2i", 0.2949, 0.8004, 0.0481], ["H", "2i", 0.1903, 0.7752, 0.0134], ["H", "2i", 0.2724, 0.3981, 0.5104], ["H", "2i", 0.2646, 0.2614, 0.654], ["H", "2i", 0.271, 0.7672, 0.1586], ["H", "2i", 0.2741, 0.9113, 0.0222], ["H", "2i", 0.4189, 0.2479, 0.5144], ["Br", "2i", 0.086, 0.4372, 0.2025], ["Br", "2i", 0.0977, 0.9537, 0.6796], ["Br", "2i", 0.2399, 0.6682, 0.4291], ["Br", "2i", 0.2171, 0.181, 0.9217], ["Br", "2i", 0.4086, 0.071, 0.2957], ["Br", "2i", 0.4049, 0.5567, 0.8214]], "relaxed_in": "r²SCAN+rVV10", "starting_structure": "a guess, made by putting other elements into another crystal's structure, and relaxing or resizing it with learned potentials"}, "values": {"mean_charges_e": {"Y": 2.12, "N": -1.26, "H": 0.43, "Br": -0.72}, "mean_basin_volumes_Å3": {"Y": 14.5, "N": 18.1, "H": 4.0, "Br": 40.7}}, "ground_state": {"method": "r²SCAN+rVV10", "program": "our DFT code", "energy_above_hull_meV_per_atom": 2, "magnetic_order": "none"}, "run_times": {"this_property": ["Our DFT code, r²SCAN+rVV10 single point with Bader charges (32 atoms, 64 k-points): 19 s on 16 vCPUs (AMD EPYC)."]}}